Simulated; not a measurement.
{"film": "amorphous Ga–Sn–Zn oxide (Ga:Sn:Zn = 1:2:4)", "defect": "an oxygen vacancy", "series": "Oxygen vacancies in amorphous Ga–Sn–Zn oxide (Ga:Sn:Zn = 1:2:4), from site to site", "method": "Plane-wave PAW DFT in our DFT code, at the one k-point (¼, ¼, ¼) and at the film's own fixed lattice. r²SCAN found the structures, with the middle of a smooth cutoff at 330 eV in the searches and then at 540 eV. HSE06, DD-PBE0 and HISS are single points at those structures, at 510 eV. DD-PBE0 has 1/ε∞ = 0.275 of exact exchange, by the film's calculated ε∞, and HISS is a double range-separated hybrid. An even number of electrons was relaxed without spin, and then tested for a lower magnetic state in r²SCAN, but in the hybrids only at saddles with a narrow gap. \"HSE06, relaxed\" is no single point, but has each structure converged again in HSE06. At each charge DFT relaxed starting structures about the site, and for a full shell that stayed there a learned potential proposed more. The lowest form at the site was taken, which needn't be the lowest in the cell. Where hops were searched, it then settled, step by step, into any lower minimum that it reaches with its electrons kept, either over less than 0.2 eV or, if that minimum is no hop away, by a way no higher than its lowest hop. Values are for the settled form unless they say otherwise. A vacancy lies at that O site of the perfect film which is left over when all O are matched to those by the least movement, so it can move while trapped electrons stay on some of the same metals. An ionised one often settles at another site, and its main level then includes that move. Annealing, which wasn't done, would let an ionised one find lower sites and the glass close up further about it, and so raise its levels. Where no other start held two electrons, some moved metals or an O by 1 to 3 Å to make room for them, and how fast such a form arises is unknown. A hop moves an O or H by over 1.5 Å to another site, or changes what an H is bonded to. It keeps any trapped electrons at every minimum and saddle on its way, and in r²SCAN has a barrier back of at least 0.15 eV. Its barrier is r²SCAN's highest saddle over the start, with no zero-point energy or correction for images. Where it has several, those within 0.1 eV of that one were tested too, and some lower ones, as where its prefactor is large. Its rate adds the waiting time over any of them that lengthens the wait by a quarter or more in some method. An untested one may still be the slowest. A rate is along that one way, and counts no time in any minimum but the start. A hop's end may fall further. A single hop may be undone, so these aren't the activation energies of diffusion. Climbing-image nudged elastic bands (NEBs) ran towards the likeliest neighbouring minima. A saddle was sought at each hump, and any that converged was relaxed down both sides, until saddles, or NEBs with no hump, joined the two ends, or a few rounds had run. The lowest hops found are given, with each sort of end in turn. Rates are from harmonic transition-state theory with quantum modes and no thermal expansion, times Skodje and Truhlar's tunnelling factor for a parabolic barrier. A prefactor is one saddle's rate divided by exp(−barrier/kT), so it includes the zero-point energy, which the barrier leaves out. Every method's rate has r²SCAN's prefactor, in which any other mode within 15 cm⁻¹ of zero counts as 15. The modes are the whole cell's, at the lower cutoff. Structures and charges are r²SCAN's. A metal counts as bonded to O and to H within 2.35 and 2.2 Å for Ga, 2.6 and 2.35 Å for Sn and 2.5 and 2.25 Å for Zn. A bond to O is broken or made if it passes that by 0.15 Å on both sides. Coordinates are in Å from the O, the vacant site, the H or the middle of two H.", "film's_making": "The film is modelled by 6 cubic and periodic cells of 165 atoms, with no surface and no hydrogen of their own. They're fully oxidised (Ga at +3, Sn at +4, Zn at +2), so no cation dopes them, and they have no carriers. A learned potential cooled each from a melt, at 30 K/ps from 1,900 to 700 K, at no pressure. Its cations began mixed at random, and cells so small can't show whether they would separate. r²SCAN relaxed the cells to zero pressure, though a cube keeps a shear stress, mostly of 1 to 2 GPa, and aged them: it put a vacancy (neutral, and +2) or a proton at each O, or a hydride beside each metal atom, relaxed, undid that and relaxed again, and kept forms that were over 0.04 eV lower with no O–O or metal–metal bond. A wider search can still find lower ones. A sputtered or ALD film isn't made so, and its structure may differ.", "known_errors": "A random sample of defects was repeated, across some tens of amorphous oxides of In or Sn with various other cations. At the same structures, 55 r²SCAN barriers differed in VASP by 0.04 eV (root mean square; 5% of their mean). Against the RPA at the same structures, 227 barriers differed by 14% of their mean in r²SCAN, 8% in HSE06, 7% in DD-PBE0 and 18% in HISS (root mean squares). On average r²SCAN's were 7% lower, and HISS's 7% higher. The following tests are of the same methods in amorphous In–Ga–Zn oxides, and not in this film. At 34 sites r²SCAN's search was repeated with twice the effort and another seed. Of their 50 lowest barriers, 37 stayed within 0.05 eV. The rest moved by a median of 24%, and three several-fold, mostly as the defect began in another form. At the full cutoff and with opposite finite differences, 12 hops' r²SCAN prefactors moved by 0.08 of a decade (root mean square; 20%), but the harmonic approximation itself wasn't tested. Converged again in cells eight times as large, in r²SCAN at the lower cutoff, 61 barriers moved by 0.10 eV (root mean square; 12% of their mean), and most where the defect rearranges the film widely. Nine more had saddles whose filled level lay over r²SCAN's conduction edge or within 0.3 eV of it, and at least four of those ionised. Even with their electrons kept at the defect, the nine fell by 25% on average (17% in HSE06 at those structures), and two by over 75%. ", "lab_check": "Nothing that this method gives for defects in this film has been checked against measurements. Against six measured amorphous oxides with Sn or Mg, HSE06's gaps were on average 31% too narrow, and HISS's and DD-PBE0's 12 and 15% off (root mean squares). What follows is of the same method in oxides of In, Ga and Zn alone. We found no measured barrier or rate that is known to be this defect's, so these values are unchecked. Models of films' anneals and transistors' drift that were built on like calculations have missed their tests against measurements.", "cell": {"atoms": "Ga10 Sn20 Zn40 O95", "side_Å": 12.68, "film's_density_g/cm³": 5.86}, "site": "cell 1, site 106 (SnZn3), an O that was chosen at random, apart from its cell's others", "charges": [{"charge": "+2", "start": {"vacant_O_site_in_the_perfect_film": {"its_metals_(and_how_many_O_each_has)": "Zn at 1.96 Å (4 O), Zn at 2.00 Å (4 O), Sn at 2.00 Å (5 O), Zn at 2.34 Å (5 O)", "Bader_charge_e": -1.27, "electron's_potential_energy_over_the_mean_at_O_eV": 0.1}}, "search": "13 relaxations at neighbouring places, 22 NEBs and 21 saddles", "hops": [{"hop": "the vacancy moves", "saddles_on_the_way": 1, "at_the_highest": "a rearrangement on the way", "film's_change": {"furthest_move": "O by 1.88 Å", "move_over_0.5_Å": "4 O, 1 Zn, 1 Sn and 1 Ga", "bonds_broken": "1 Ga–O, 1 Sn–O and 1 Zn–O", "bonds_made": "1 Ga–O, 1 Sn–O and 2 Zn–O"}, "saddle": {"its_unstable_mode_moves_most": "Ga", "moving_O's_metals": "Zn at 1.92 Å (4 O), Sn at 1.94 Å (4 O)", "atoms_within_3.5_Å_of_the_moving_O_xyz": "O 0.00 0.00 0.00; Zn 1.35 1.37 -0.01; Sn -1.86 -0.14 -0.55; Ga 1.29 -0.82 1.99; O 1.21 -2.40 1.05; O 2.42 0.62 1.65; Zn 1.45 -2.56 -0.87; O -2.89 0.25 1.06; O 2.20 -1.17 -1.92; O 0.90 1.36 -2.72; O -1.05 2.14 2.29; O -2.32 -1.88 -1.45; O 0.92 3.29 0.28; Ga 1.14 -0.42 -3.22; O 0.35 -0.29 3.46", "imaginary_wavenumber_cm⁻¹": 60}, "end": {"metals_about_the_emptied_site": "GaSnZn"}, "end_over_the_start_eV": {"r²SCAN": -0.01, "HSE06": 0.01, "DD-PBE0": 0.0, "HISS": -0.01, "HSE06, relaxed": 0.0}, "barrier_eV": {"r²SCAN": 0.35, "HSE06": 0.4, "DD-PBE0": 0.41, "HISS": 0.5, "HSE06, relaxed": 0.4}, "barrier's_range_across_methods": {"eV": 0.15, "percent_of_their_mean": 36}, "zero-point_change_eV": -0.04, "rates": {"100 °C": {"prefactor_THz": 13.0, "log10_of_the_rate_per_second": {"r²SCAN": 8.3, "HSE06": 7.7, "DD-PBE0": 7.5, "HISS": 6.3, "HSE06, relaxed": 7.7}, "range_in_decades": 2.0}, "250 °C": {"prefactor_THz": 11.0, "log10_of_the_rate_per_second": {"r²SCAN": 9.6, "HSE06": 9.2, "DD-PBE0": 9.1, "HISS": 8.2, "HSE06, relaxed": 9.2}, "range_in_decades": 1.4}, "400 °C": {"prefactor_THz": 10.0, "log10_of_the_rate_per_second": {"r²SCAN": 10.4, "HSE06": 10.0, "DD-PBE0": 9.9, "HISS": 9.3, "HSE06, relaxed": 10.0}, "range_in_decades": 1.1}}}, {"hop": "the vacancy moves", "saddles_on_the_way": 1, "at_the_highest": "a rearrangement on the way", "film's_change": {"furthest_move": "O by 1.90 Å", "move_over_0.5_Å": "2 O, 6 Zn and 1 Sn", "bonds_broken": "1 Sn–O and 4 Zn–O", "bonds_made": "1 Sn–O and 8 Zn–O"}, "saddle": {"its_unstable_mode_moves_most": "O", "moving_O's_metals": "Sn at 1.94 Å (4 O), Zn at 1.96 Å (4 O), Zn at 2.50 Å (5 O)", "atoms_within_3.5_Å_of_the_moving_O_xyz": "O 0.00 0.00 0.00; Sn 0.31 -1.45 1.25; Zn 1.34 0.57 -1.31; Zn -0.24 2.45 0.41; O 1.46 2.45 -0.67; O -2.85 0.05 1.01; O -0.37 -3.10 0.25; O 2.98 -0.39 -0.96; O -0.81 -1.41 2.84; O 0.88 0.45 -3.17; O 2.14 -1.64 1.95; O -1.27 2.06 2.29; O -1.25 2.14 -2.31; Sn -0.64 -2.86 -1.76; Zn -1.10 0.36 -3.27", "imaginary_wavenumber_cm⁻¹": 79}, "end": {"metals_about_the_emptied_site": "Sn2Zn"}, "end_over_the_start_eV": {"r²SCAN": 0.35, "HSE06": 0.4, "DD-PBE0": 0.39, "HISS": 0.36, "HSE06, relaxed": 0.39}, "barrier_eV": {"r²SCAN": 0.62, "HSE06": 0.63, "DD-PBE0": 0.65, "HISS": 0.71, "HSE06, relaxed": 0.62}, "barrier's_range_across_methods": {"eV": 0.09, "percent_of_their_mean": 14}, "zero-point_change_eV": -0.04, "rates": {"100 °C": {"prefactor_THz": 34.0, "log10_of_the_rate_per_second": {"r²SCAN": 5.1, "HSE06": 5.0, "DD-PBE0": 4.8, "HISS": 3.9, "HSE06, relaxed": 5.1}, "range_in_decades": 1.3}, "250 °C": {"prefactor_THz": 31.0, "log10_of_the_rate_per_second": {"r²SCAN": 7.5, "HSE06": 7.4, "DD-PBE0": 7.3, "HISS": 6.6, "HSE06, relaxed": 7.5}, "range_in_decades": 0.9}, "400 °C": {"prefactor_THz": 30.0, "log10_of_the_rate_per_second": {"r²SCAN": 8.8, "HSE06": 8.8, "DD-PBE0": 8.6, "HISS": 8.1, "HSE06, relaxed": 8.8}, "range_in_decades": 0.7}}}, {"hop": "the vacancy moves", "saddles_on_the_way": 2, "at_the_highest": "a rearrangement on the way", "film's_change": {"furthest_move": "O by 2.30 Å", "move_over_0.5_Å": "5 O and 2 Zn", "bonds_broken": "2 Sn–O and 4 Zn–O", "bonds_made": "1 Sn–O and 4 Zn–O"}, "saddle": {"its_unstable_mode_moves_most": "Zn", "moving_O's_metals": "Zn at 1.95 Å (5 O), Sn at 2.01 Å (5 O), Zn at 2.20 Å (4 O)", "atoms_within_3.5_Å_of_the_moving_O_xyz": "O 0.00 0.00 0.00; Zn -1.86 -0.07 0.58; Sn -0.02 1.45 -1.39; Zn 0.12 -1.93 -1.05; Zn 0.82 0.76 2.27; O -2.10 0.90 -1.45; O -1.20 1.03 2.25; O 2.07 -1.73 -0.87; O 2.05 1.28 -1.51; O -2.20 -2.06 0.35; O 2.61 0.21 1.55; O -0.69 -1.32 -2.74; Zn 2.46 -1.69 1.00; Zn 2.80 1.64 0.21; Ga 2.80 -0.42 -1.87; O -0.36 3.34 -0.78; O 1.51 2.87 1.28", "imaginary_wavenumber_cm⁻¹": 45}, "end": {"metals_about_the_emptied_site": "Sn2Zn"}, "end_over_the_start_eV": {"r²SCAN": 0.47, "HSE06": 0.6, "DD-PBE0": 0.63, "HISS": 0.77, "HSE06, relaxed": 0.58}, "barrier_eV": {"r²SCAN": 1.14, "HSE06": 1.35, "DD-PBE0": 1.41, "HISS": 1.67, "HSE06, relaxed": 1.35}, "barrier's_range_across_methods": {"eV": 0.53, "percent_of_their_mean": 38}, "zero-point_change_eV": -0.09, "other_saddles_that_slow_it": [{"over_r²SCAN's_highest_eV": {"r²SCAN": -0.02, "HSE06": -0.07, "DD-PBE0": -0.09, "HISS": -0.18}, "imaginary_wavenumber_cm⁻¹": 102, "zero-point_change_eV": -0.05, "prefactor_THz": {"100 °C": 30.0, "250 °C": 25.0, "400 °C": 23.0}}], "rates": {"100 °C": {"prefactor_THz": 720.0, "log10_of_the_rate_per_second": {"r²SCAN": -1.6, "HSE06": -3.9, "DD-PBE0": -4.6, "HISS": -7.7, "HSE06, relaxed": -3.8}, "range_in_decades": 6.1}, "250 °C": {"prefactor_THz": 530.0, "log10_of_the_rate_per_second": {"r²SCAN": 2.6, "HSE06": 1.0, "DD-PBE0": 0.6, "HISS": -1.5, "HSE06, relaxed": 1.1}, "range_in_decades": 4.1}, "400 °C": {"prefactor_THz": 460.0, "log10_of_the_rate_per_second": {"r²SCAN": 5.0, "HSE06": 3.7, "DD-PBE0": 3.4, "HISS": 1.9, "HSE06, relaxed": 3.8}, "range_in_decades": 3.1}}, "notes": ["Its rates count the other saddle given too, while the barrier and the prefactor beside them are those of r²SCAN's highest alone. A height over it is from single points at both saddles, as the search left them, with spin tested only at a narrow gap. Relaxed HSE06 takes HSE06's."]}]}, {"charge": "0", "start": {"vacant_O_site_in_the_perfect_film": {"its_metals_(and_how_many_O_each_has)": "Zn at 1.96 Å (4 O), Zn at 2.00 Å (4 O), Sn at 2.00 Å (5 O), Zn at 2.34 Å (5 O)", "Bader_charge_e": -1.27, "electron's_potential_energy_over_the_mean_at_O_eV": 0.1}, "trapped_electrons": {"of_the_highest_filled_level": "Sn with 3 O has 27% (and gains 0.96 e), Zn with 3 O has 8% (and gains 0.11 e)", "closest_of_those_metals": "Sn–Zn at 2.93 Å, against 3.40 in the perfect film"}}, "search": "14 relaxations at neighbouring places, 11 NEBs and 14 saddles", "ionising": "It can give electrons to the conduction band. In r²SCAN the lowest such way found has its top 0.81 eV over the start. That is only an upper bound, and has no rate, since the band lies well over its true edge at this k-point. That way is lower than any hop that was found at this charge, so in r²SCAN it would probably ionise first.", "hops": [{"hop": "the vacancy moves", "saddles_on_the_way": 1, "film's_change": {"furthest_move": "O by 2.20 Å", "move_over_0.5_Å": "2 O and 1 Zn", "bonds_broken": "1 Ga–O and 3 Zn–O", "bonds_made": "2 Sn–O and 1 Zn–O"}, "saddle": {"its_unstable_mode_moves_most": "O", "moving_O's_metals": "Zn at 1.91 Å (3 O), Sn at 2.12 Å (5 O), Ga at 2.14 Å (4 O), Zn at 2.23 Å (5 O)", "atoms_within_3.5_Å_of_the_moving_O_xyz": "O 0.00 0.00 0.00; Zn -0.58 1.42 -1.14; Sn -1.48 -0.92 1.21; Ga 1.21 -1.25 -1.26; Zn 1.36 0.41 1.72; O 0.20 -1.00 2.37; O -0.40 -2.06 -1.93; O -2.85 -0.35 -0.38; O 2.22 -2.07 0.07; Zn 2.70 1.21 -0.85; O -0.37 3.23 -0.53; O 1.06 2.33 2.19; O -1.96 -2.73 0.38; O 3.22 0.47 0.92; O -1.23 1.26 -2.89", "imaginary_wavenumber_cm⁻¹": 95}, "end": {"trapped_electrons": {"of_the_highest_filled_level": "Ga with 3 O has 20% (and gains 0.65 e), Zn with 3 O has 19% (and gains 0.44 e)", "closest_of_those_metals": "Ga–Zn at 2.55 Å, against 3.12 in the perfect film"}, "metals_about_the_emptied_site": "GaZn3"}, "end_over_the_start_eV": {"r²SCAN": 1.51, "HSE06": 1.67, "DD-PBE0": 1.71, "HISS": 1.86, "HSE06, relaxed": 1.65}, "barrier_eV": {"r²SCAN": 1.68, "HSE06": 2.01, "DD-PBE0": 2.15, "HISS": 2.6, "HSE06, relaxed": 2.03}, "barrier's_range_across_methods": {"eV": 0.92, "percent_of_their_mean": 44}, "zero-point_change_eV": -0.1, "rates": {"100 °C": {"prefactor_THz": 940.0, "log10_of_the_rate_per_second": {"DD-PBE0": -14.1, "HISS": -20.1}, "range_in_decades": 6.0}, "250 °C": {"prefactor_THz": 620.0, "log10_of_the_rate_per_second": {"DD-PBE0": -5.9, "HISS": -10.2}, "range_in_decades": 4.3}, "400 °C": {"prefactor_THz": 520.0, "log10_of_the_rate_per_second": {"DD-PBE0": -1.4, "HISS": -4.7}, "range_in_decades": 3.3}}, "notes": ["At the saddle, in r²SCAN, HSE06 and relaxed HSE06, the highest filled level lies over the conduction edge or within 0.3 eV of it, so in a larger cell the band may take its electrons.", "At the saddle, the program warns of gap_may_close in relaxed HSE06."]}], "notes": ["The search went on past any minimum in which its electrons stayed on the same two metals, or in the same lone pair of a Sn, Sb or Ge, and counted that as its own site."]}], "note_on_the_runs": "A run of rough relaxations has up to four, with the time of all and the steps of the longest.", "run_times": ["rough r²SCAN relaxations of a search, in our DFT code, 8 runs (164 atoms): 245 to 803 s each on 4 vCPUs (AMD EPYC, Intel Xeon).", "rough r²SCAN bands, with their saddles and descents, in our DFT code, 33 runs (164 atoms): 350 to 9,874 s each on 4 vCPUs (AMD EPYC, Intel Xeon).", "r²SCAN saddle search and single point, in our DFT code, 5 runs (164 atoms): 216 to 639 s each on 8 vCPUs (AMD EPYC, Intel Xeon).", "single points in HSE06, DD-PBE0, HISS, with the search for lower states, in our DFT code, 4 runs (164 atoms): 660 to 1,079 s each on 16 vCPUs (AMD EPYC, Intel Xeon).", "HSE06 saddle search and single point, in our DFT code, 3 runs (164 atoms): 550 to 716 s each on 16 vCPUs (AMD EPYC).", "r²SCAN relaxation and single point, in our DFT code, 4 runs (164 atoms): 170 to 252 s each on 8 vCPUs (AMD EPYC).", "single points in HSE06, DD-PBE0, HISS, with the search for lower states, in our DFT code, 3 runs (164 atoms): 40 to 46 s each on one H100.", "HSE06 relaxation and single point, in our DFT code, 4 runs (164 atoms): 22 to 46 s each on one H100.", "the whole cell's rough r²SCAN force constants, by finite differences, in our DFT code, 6 runs (164 atoms): 2,925 to 9,355 s each on 16 vCPUs (AMD EPYC, Intel Xeon).", "HSE06 saddle search and single point, in our DFT code (164 atoms): 32 s on one H100.", "single points in HSE06, DD-PBE0, HISS, with the search for lower states, in our DFT code (164 atoms): 1,477 s on 32 vCPUs (AMD EPYC).", "the whole cell's rough r²SCAN force constants, by finite differences, in our DFT code (164 atoms): 176 s on one H100.", "single points in r²SCAN, HSE06, DD-PBE0, HISS, with the search for lower states, in our DFT code, 2 runs (164 atoms): 49 to 52 s each on one H100."]}